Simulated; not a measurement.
{"material": "P6₃/mmc Ta₂GaC(0001) on P-3m1 ZrS₂(0001)", "family": "metals on semiconductors and insulators", "design": {"substrate": "ZrS2", "film": "Ta2GaC", "fit": 1}, "method": "One abrupt interface between two stoichiometric slabs in vacuum, at 0 K, with the film strained to the substrate. Indices are on the axes of each space group's standard setting. Each crystal was relaxed beforehand in r²SCAN+rVV10 in VASP. The learned potential PET-MAD ranked its faces and endings, and with D3 chose the arrangement, and but for magnetic metals and some other magnets set the film's thinning and inner displacements and each slab's far face, which DFT holds as they are. r²SCAN+rVV10 in our DFT code (PAW, 480 eV, dipole correction) relaxed up to 6 Å on each side of the interface, and the same atoms of each slab alone, for up to three pairs of endings. The values are those of the pair with the highest work of separation less the cost of its two cuts, which is the potential's less what the bare slabs gain in DFT. Band edges are those of the unstrained bulk crystals in HSE06, plus any spin–orbit shift from r²SCAN in VASP, lined up by the atoms' potentials in each slab's middle, and followed to the interface along any field there.", "check_against_measurements": {"summary": "The barriers were compared with published measurements on 249 pairs, whatever face was measured and with a pair's two barriers related by its measured gap, and were 0.45 eV off for electrons and 0.53 for holes (root mean square), with the largest misses on wide gaps. Their differences between two substrates under one metal beat predicting none, though for electrons only narrowly without the gaps of over 5 eV, but those between two metals on one substrate didn't: they were 0.44 eV off against 0.38, though 70% of those measured at 0.2 eV or more had the right sign. The works were compared with those of 62 pairs, mostly from liquid drops on ceramics or glass and then raised by 28% (the median by which the solid metals' calculated surface energies exceed their liquids' measured surface tensions), and were 0.76 J/m² too high on average, most of all on nitrides, SiC and diamond, and their differences were worse than predicting none (1.04 against 0.54 J/m²). The dipole is unchecked. Where two metals' barriers were calculated to differ by 0.65 eV or more, the measured difference was typically a third of that, so a ranking of metals is the calculation's, and may not hold in real contacts. The 25 electron barriers that were calculated at 0.6 eV or less, with 1.5 eV or more for holes, were 0.5 eV too low on average. About a fifth of the library was added after this comparison: most of its magnets, ordered alloys and semimetals, every crystal of over 24 atoms, and those with Pr, Nd or a noble gas. Eleven electron barriers with those metals, seven of them Cr's, were then 0.77 eV off, or 0.43 without Cr on BN, which was 2.2 eV too low. Three more were stopped unfinished.", "properties": {"electron barrier": {"bar": "missed, with an error in a change of substrate of 0.63 eV, against a bar of 0.40 and 1.31 for predicting no change", "least_change_taken_as_resolved": "0.65 eV"}, "hole barrier": {"bar": "missed, with an error in a change of substrate of 0.80 eV, against a bar of 0.40 and 1.71 for predicting no change", "least_change_taken_as_resolved": "0.8 eV"}}, "failed": {"a barrier's change between two metals on one substrate": "an error of 0.44 eV, against a bar of 0.40 and 0.38 for predicting no change", "work of separation": "an error in a change of 1.04 J/m², against a bar of 0.45 and 0.54 for predicting no change"}}, "known_limit": "Against measurements of liquid metals on crystals with a gap, this method's works of separation did worse than predicting no change. They are those of ideal, clean faces, and can be many times the measured ones, above all on diamond, SiC and nitrides.", "warnings": ["Nothing tests how far the two crystals would react in time, or whether this interface could be grown. Other faces, endings or oxygen contents can give very different values."], "substrate": {"formula": "ZrS2", "space_group": "P-3m1", "lattice_lengths_A": [3.678, 3.678, 5.856], "face": "(0001)", "cells_in_the_ending": 1, "outer_planes_before_relaxing": "S, Zr at 1.4 Å, S at 2.9 Å", "on_the_relaxed_bare_face": "each element's outermost atom lies at a depth of 0.0 Å for S and 1.4 Å for Zr", "hse06_gap_eV": 1.67, "r2scan_rvv10_gap_without_spin_orbit_coupling_eV": 1.17, "spin_orbit_coupling_included": true, "bare_ionisation_energy_eV": 6.84, "bare_electron_affinity_eV": 5.17}, "film": {"formula": "Ta2GaC", "space_group": "P6_3/mmc", "lattice_lengths_A": [3.097, 3.097, 13.534], "face": "(0001)", "cells_in_the_ending": 1, "outer_planes_before_relaxing": "Ta, C at 1.2 Å, Ta at 2.5 Å", "on_the_relaxed_bare_face": "each element's outermost atom lies at a depth of 0.0 Å for Ta, 1.1 Å for C and 4.4 Å for Ga", "note": "The lattice lengths are the unstrained crystal's, and the bare levels the strained film's.", "bare_work_function_eV": 5.01}, "fit": "4 cells of Ta₂GaC(0001) on 3 of ZrS₂(0001), with [2-1-10] along [1-100], in 35.1 Å² and 68 atoms; the film is strained by +2.9% and +2.9% in the plane and −3.0% along its normal", "values": {"electron_barrier_eV": 0.3, "hole_barrier_eV": 1.38, "work_of_separation_J_per_m2": 2.14, "shortest_distance_across_A": 2.38, "interface_dipole_eV": -0.45}, "standard_errors": {}, "definitions": {"electron_barrier_eV": "The substrate's conduction edge less the Fermi level.", "hole_barrier_eV": "The Fermi level less the substrate's valence edge.", "work_of_separation_J_per_m2": "The energy to part the interface into two relaxed slabs, with the film still strained.", "shortest_distance_across_A": "The shortest distance between an atom of the substrate and one of the film.", "interface_dipole_eV": "How far joining raises the film's levels against the substrate's, from where a common vacuum level puts them."}, "search": ["the learned potential PET-MAD, with D3's dispersion, relaxed 32 placings of 2 pairs of endings, and has a work of separation of 2.64 J/m² for this one", "ZrS₂ ends, before relaxing and in one cell of its face, in S, Zr at 1.4 Å, S at 2.9 Å", "Ta₂GaC ends, before relaxing and in one cell of its face, in Ta, C at 1.2 Å, Ta at 2.5 Å"], "other_endings": [], "bonding": "shortest distance across 2.38 Å (Ta–S, the film's atom first); contacts within 1.17 times their covalent radii and 0.7 Å of both atoms' shortest: Ta–S 19.9 per nm² at 2.38–2.63 Å", "structure": {"cell_A": [[0.0, 6.37, 0.0], [-5.517, -3.185, 0.0], [0.0, 0.0, 48.0]], "symbols": "S Zr S S Zr S S Zr S S Zr S S Zr S S Zr S S Zr S S Zr S S Zr S S Zr S S Zr S S Zr S Ga Ta C Ta Ga Ta C Ta Ga Ta C Ta Ga Ta C Ta Ga Ta C Ta Ga Ta C Ta Ga Ta C Ta Ga Ta C Ta", "substrate_atoms": 36, "positions_from_the_learned_potential_A": [[-1.84, 1.05, 7.28], [-3.68, -0.01, 8.72], [-3.68, 2.12, 10.15], [-1.84, 1.06, 13.07], [-3.68, -0.0, 14.51], [-3.68, 2.12, 15.95], [-1.84, 1.06, 18.93], [-3.68, -0.0, 20.37], [-3.68, 2.12, 21.81], [-1.85, 1.09, 24.69], [-3.64, -0.08, 26.1], [-3.67, 2.13, 27.41], [-3.68, 4.24, 7.28], [-0.0, 6.36, 8.72], [-0.0, 2.12, 10.15], [-3.68, -2.12, 13.07], [0.0, 0.0, 14.51], [0.0, 2.12, 15.95], [-3.68, -2.12, 18.93], [0.0, 0.0, 20.37], [0.0, 2.12, 21.81], [-3.69, 4.21, 24.69], [-0.09, 0.0, 26.1], [-0.0, 2.12, 27.79], [-0.0, 4.24, 7.28], [-1.84, 3.17, 8.72], [-1.84, 5.3, 10.15], [0.0, 4.25, 13.07], [-1.84, 3.19, 14.51], [-1.84, 5.31, 15.95], [0.0, 4.25, 18.93], [-1.84, 3.19, 20.37], [-1.84, 5.31, 21.81], [-5.47, 1.06, 24.69], [-1.78, 3.25, 26.08], [-1.84, 5.3, 27.84], [-4.59, 3.71, 40.72], [-3.68, 2.12, 38.63], [-0.0, 5.3, 37.44], [-4.6, 3.71, 36.23], [-3.68, 2.12, 34.14], [-4.61, -2.64, 32.03], [-0.03, 5.3, 30.83], [-3.68, 2.12, 29.77], [-4.59, 0.52, 40.72], [-3.68, -1.07, 38.63], [-0.0, 2.12, 37.44], [-4.6, 0.53, 36.23], [-3.68, -1.07, 34.14], [-4.61, 0.52, 32.03], [-0.0, 2.12, 30.89], [-3.69, -1.04, 29.64], [-1.83, 5.3, 40.72], [-0.92, 3.71, 38.63], [-2.76, 3.71, 37.44], [-1.84, 5.3, 36.23], [-0.92, 3.71, 34.14], [-1.84, -1.06, 32.05], [-2.76, 3.74, 30.83], [-0.93, 3.68, 29.64], [-1.83, 2.12, 40.72], [-0.92, 0.53, 38.63], [-2.76, 0.53, 37.44], [-1.84, 2.12, 36.23], [-0.92, 0.52, 34.14], [-1.83, 2.12, 32.03], [-2.74, 0.51, 30.83], [-0.89, 0.53, 29.64]], "relaxed_positions_A": [[-1.84, 1.05, 7.28], [-3.68, -0.01, 8.72], [-3.68, 2.12, 10.15], [-1.84, 1.06, 13.07], [-3.68, 0.0, 14.51], [-3.68, 2.12, 15.95], [-1.84, 1.06, 18.93], [-3.68, 0.0, 20.37], [-3.68, 2.12, 21.81], [-1.87, 1.12, 24.7], [-3.6, -0.1, 26.13], [-3.68, 2.13, 27.42], [-3.68, 4.24, 7.28], [-0.0, 6.36, 8.72], [-0.0, 2.12, 10.15], [-3.68, -2.12, 13.07], [0.0, 0.0, 14.51], [0.0, 2.12, 15.95], [-3.68, -2.12, 18.93], [0.0, 0.0, 20.37], [0.0, 2.12, 21.81], [-3.71, 4.2, 24.73], [-0.12, -0.0, 26.11], [-0.0, 2.11, 27.8], [-0.0, 4.24, 7.28], [-1.84, 3.17, 8.72], [-1.84, 5.3, 10.15], [0.0, 4.25, 13.07], [-1.84, 3.19, 14.51], [-1.84, 5.31, 15.95], [0.0, 4.25, 18.93], [-1.84, 3.19, 20.37], [-1.84, 5.31, 21.81], [-5.45, 1.05, 24.71], [-1.77, 3.27, 26.11], [-1.83, 5.3, 27.85], [-4.59, 3.71, 40.75], [-3.67, 2.12, 38.66], [0.0, 5.3, 37.47], [-4.6, 3.71, 36.26], [-3.67, 2.11, 34.16], [-4.6, -2.65, 32.06], [-0.01, 5.3, 30.85], [-3.67, 2.12, 29.8], [-4.59, 0.52, 40.75], [-3.67, -1.07, 38.66], [0.0, 2.12, 37.47], [-4.6, 0.53, 36.26], [-3.67, -1.07, 34.16], [-4.6, 0.52, 32.06], [0.01, 2.12, 30.92], [-3.7, -1.04, 29.7], [-1.83, 5.3, 40.75], [-0.91, 3.71, 38.66], [-2.75, 3.71, 37.47], [-1.84, 5.3, 36.26], [-0.91, 3.71, 34.16], [-1.84, -1.07, 32.07], [-2.75, 3.73, 30.85], [-0.92, 3.67, 29.7], [-1.83, 2.11, 40.75], [-0.91, 0.53, 38.66], [-2.75, 0.52, 37.47], [-1.84, 2.12, 36.26], [-0.91, 0.52, 34.16], [-1.83, 2.11, 32.06], [-2.74, 0.51, 30.85], [-0.88, 0.53, 29.7]], "largest_force_eV_per_A": 0.062}, "run_times": ["structure search with the learned potential PET-MAD and D3 (68 atoms): 119 s on 16 vCPUs (AMD EPYC).", "r²SCAN+rVV10 potentials and edges of a bulk crystal in our DFT code (3 atoms): 11 s on 16 vCPUs (Intel Xeon).", "HSE06 band edges of a bulk crystal in our DFT code (3 atoms): 8 s on 16 vCPUs (AMD EPYC).", "r²SCAN+rVV10 relaxation of a slab in our DFT code, 3 runs (32 to 68 atoms): 29 to 242 s each on 16 vCPUs (Intel Xeon).", "r²SCAN+rVV10 single point of a slab in our DFT code, 3 runs (32 to 68 atoms): 41 to 104 s each on 16 vCPUs (AMD EPYC, Intel Xeon)."]}